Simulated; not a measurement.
{"series": "Thermal ALD on Co(0001) from CoCp(CO)2", "what_changes": "the co-reactant", "about": "These values are gathered from the members' own records, and the series may have further members that aren't given here. A pair of members is compared in the methods that have both. The methods disagree on it if two put it in opposite orders, each by more than any stated margin, and it's otherwise too close to tell if one is within that margin. Signs are counted likewise. A percentage is null where the mean size is within the margin. Agreement between methods doesn't show that they're right.", "quantities": [{"quantity": "the lowest temperature at which the film grows, limited or not, in K", "methods_and_checks": ["Our own mean-field simulations of thermal ALD on one face of the film, every 25 °C from 50 to 650 °C, with rate constants from plane-wave DFT: rev-vdW-DF2's structures and vibrations, and each functional's single points. Doses are 10 Pa of the precursor for 2 s and 100 Pa of each co-reactant for 10 s. optB88-vdW is close kin to rev-vdW-DF2, and RPBE has no dispersion, which can give a molecule a false barrier to landing. The model has only the film's own surface and buries free carbon only where a quantity says so, so it can miss the decomposition that ends a real window. It assumes that by-products never return, so that an uphill cycle can run, that a dose of Si or B limits itself, and that just one layer of a compound film can react in a cycle, and mixes freely. It also assumes that H and a co-reactant's own species don't crowd the precursor's, though in DFT's layers they do. Many windows rest on that, so a note gives rev-vdW-DF2's value with shared crowding where it differs. Each cycle has its own list of steps, whose choice can change a carbon-bearing precursor's growth hundreds of times, and decide whether there is any. A full layer can jam, since a step's products need their whole size in it, which can give a false lack of growth. Growth can be very sensitive to those sizes: making one residue 7% smaller cut one cycle's a hundredfold, and giving fragments that differ only in H their own sizes, in place of one, moved some onsets by over 200 K, in several functionals alike. Growth counts as the film's where it's near its composition, the precursor doesn't go on depositing with its residues, and no one foreign solid stays favoured, with over one atom a nm² of its foreign elements on the face, through all the doses (in unlimited growth, the precursor's) of the last cycle, or of most of the last ones where they swing. One usually is after some dose, so a real film may be impure. Growth doesn't count as self-limited where a longer dose of the precursor, or of a co-reactant with Al or Zn, was found to raise the deposit steeply, to several layers. All four functionals put every checked deposition from a halide, a carbonyl or RuO4 too far uphill, by about half of its enthalpy's mean size, so a lack of growth, or etching, may be false even where they agree. This model missed our pass mark against published processes (70% of each outcome right, and temperatures within 50 K, better than guessing their median and 75% in order). So did an earlier version, whose cases guided its changes. It ran at its own doses, on flat faces, and is fitted to no case, but wasn't built blind to any. Growth counted, self-limited or not, at any temperature that the paper tried, unless one foreign solid stayed favoured. The figures are rev-vdW-DF2's. Its new cases are too few for a pass. Of 6 processes that grew the metal, it grew it in 3, but all of those are just old cases with one more dose. In 6 that grew an oxide or a nitride, it grew no metal, but nothing else either. For 7 precursors, its temperatures of decomposition were a mean 219 K from the published ones (42% of the absolute temperature; +162 K with its sign), or 120 K (23%; +40 K) if their carbon can become graphite, against 85 K for guessing their median. Many of the published ones are only upper bounds, and one is disputed. On the old cases, which are no test of the changes, it grew the metal in 19 of the 24 that did (RPBE in 4, and rev-vdW-DF2 in 2 if every adsorbate crowds every other), and wrongly in 3 of the 11 that didn't. It was off by 78 K (16%; +58 K) in 18 lowest reported temperatures of growth, against 47 K for guessing, and by 267 K (50%; +255 K) in 8 of decomposition, or 126 K (24%; +37 K) with graphite, against 86 K. Temperatures outside 50 to 650 °C count as those ends, and without graphite 9 of the 15 precursors didn't decompose below 650 °C. Most of the processes that grew the metal burn the ligands of Ru, Rh or Ir, and none confirms the model's growth from a chloride, or of a silicide or an aluminide. The model also missed our pass mark on published processes for Co, Cu, Ni, Pt, W and four nitrides, with no silicide or aluminide among them. They were listed beforehand, but the model was then changed after runs on closely related cycles, and a few weren't calculated. In rev-vdW-DF2 it grew the metal in 13 of 15 that did (7 if every adsorbate crowds every other, and 4 in RPBE), though two of those were only a Cu precursor's own decomposition. The count stayed at 13 until more of nitrogen's steps were added, which made it 14, but that came after these results had been seen, so the gain is no test. It grew the metal in just 2 of 12 more that had been set aside as poorer tests. It grew a conducting nitride in 2 of 10 that did, and only from 450 °C. Of 28 that gave an oxide, another nitride or nothing, it wrongly grew the conductor in 11 (4 with that crowding), and nothing in 14. With O₂ or O₃ as the only co-reactant, all 12 processes of Co, Cu, Ni and W really gave oxides, but it gave the metal in 7. It was off by a mean 122 K (23% of the absolute temperature; +89 K with its sign) in 11 lowest reported temperatures of growth, most of all on the nitrides, against 79 K for guessing their median. In 11 temperatures of decomposition, many only bounds and none on Cu or Ni, it was off by 264 K (51%; +264 K), or 135 K (26%; +84 K) with graphite, against 66 K. Those figures count as 650 °C the 2 that didn't grow below that, and the 7 that didn't decompose (1 with graphite)."], "members": [{"member": "(CH3)2NNH2", "note": "None up to 923 K in rev-vdW-DF2, r²SCAN+rVV10, optB88-vdW and RPBE. With no Hubbard U, rev-vdW-DF2 forms CoO from its elements with a static energy of -1.58 eV, 32% less in size than r²SCAN+rVV10's -2.33, so it may miss an oxide. The precursor's carbon has no sink in the model's main runs, so any that stays shuts the face, and limits the growth by assumption. A lack of deposition by the precursor alone, or a window's upper end, is therefore no sign that it's stable. In the other limit, if its carbon can also become graphite with no barrier, which may be too easy, the precursor alone first goes on depositing at 225 °C in rev-vdW-DF2. Only bare C atoms and chains become graphite, so any other fragments can jam the face, and delay that by over 100 K. Near or below the simulated amounts of C*, DFT's layers rebuild the face or react, so their saturation is unsure, and a real face may go on reacting."}, {"member": "(CH3)3CNH2", "note": "None up to 923 K in rev-vdW-DF2, r²SCAN+rVV10, optB88-vdW and RPBE. With no Hubbard U, rev-vdW-DF2 forms CoO from its elements with a static energy of -1.58 eV, 32% less in size than r²SCAN+rVV10's -2.33, so it may miss an oxide. The precursor's carbon has no sink in the model's main runs, so any that stays shuts the face, and limits the growth by assumption. A lack of deposition by the precursor alone, or a window's upper end, is therefore no sign that it's stable. In the other limit, if its carbon can also become graphite with no barrier, which may be too easy, the precursor alone first goes on depositing at 225 °C in rev-vdW-DF2. Only bare C atoms and chains become graphite, so any other fragments can jam the face, and delay that by over 100 K. Near or below the simulated amounts of C*, DFT's layers rebuild the face or react, so their saturation is unsure, and a real face may go on reacting."}, {"member": "CH3CH(CH3)OH", "note": "None up to 923 K in rev-vdW-DF2, r²SCAN+rVV10, optB88-vdW and RPBE. With no Hubbard U, rev-vdW-DF2 forms CoO from its elements with a static energy of -1.58 eV, 32% less in size than r²SCAN+rVV10's -2.33, so it may miss an oxide. The precursor's carbon has no sink in the model's main runs, so any that stays shuts the face, and limits the growth by assumption. A lack of deposition by the precursor alone, or a window's upper end, is therefore no sign that it's stable. In the other limit, if its carbon can also become graphite with no barrier, which may be too easy, the precursor alone first goes on depositing at 225 °C in rev-vdW-DF2. Only bare C atoms and chains become graphite, so any other fragments can jam the face, and delay that by over 100 K. Near or below the simulated amounts of C*, DFT's layers rebuild the face or react, so their saturation is unsure, and a real face may go on reacting."}, {"member": "CH3CH2I and then H2", "note": "With shared crowding, 573 K. The cycles already deposit from 373 K in rev-vdW-DF2 (solid C), 348 K in r²SCAN+rVV10 (solid C), 373 K in optB88-vdW (solid C) and 548 K in RPBE (solid C), and only the favouring of that solid keeps this from counting. How much of it would form wasn't calculated. At 375 °C rev-vdW-DF2 favours solid C after CoCp(CO)2, by 1.15 eV an atom; and C after CH3CH2I, by 1.20 eV an atom. The model keeps such atoms on top, for another dose to remove, so a real film may be less pure, or that solid. With no Hubbard U, rev-vdW-DF2 forms CoO from its elements with a static energy of -1.58 eV, 32% less in size than r²SCAN+rVV10's -2.33, so it may miss an oxide. The precursor's carbon has no sink in the model's main runs, so any that stays shuts the face, and limits the growth by assumption. A lack of deposition by the precursor alone, or a window's upper end, is therefore no sign that it's stable. In the other limit, if its carbon can also become graphite with no barrier, which may be too easy, the precursor alone first goes on depositing at 225 °C in rev-vdW-DF2. Only bare C atoms and chains become graphite, so any other fragments can jam the face, and delay that by over 100 K. Near or below the simulated amounts of C*, DFT's layers rebuild the face or react, so their saturation is unsure, and a real face may go on reacting.", "rev-vdW-DF2": 598.0, "r²SCAN+rVV10": 423.0, "optB88-vdW": 623.0, "RPBE": 698.0}, {"member": "CH3CH2OH", "note": "None up to 923 K in rev-vdW-DF2, r²SCAN+rVV10, optB88-vdW and RPBE. The cycles already deposit from 873 K in r²SCAN+rVV10 (solid C), and only the favouring of that solid keeps this from counting. How much of it would form wasn't calculated. With no Hubbard U, rev-vdW-DF2 forms CoO from its elements with a static energy of -1.58 eV, 32% less in size than r²SCAN+rVV10's -2.33, so it may miss an oxide. The precursor's carbon has no sink in the model's main runs, so any that stays shuts the face, and limits the growth by assumption. A lack of deposition by the precursor alone, or a window's upper end, is therefore no sign that it's stable. In the other limit, if its carbon can also become graphite with no barrier, which may be too easy, the precursor alone first goes on depositing at 225 °C in rev-vdW-DF2. Only bare C atoms and chains become graphite, so any other fragments can jam the face, and delay that by over 100 K. Near or below the simulated amounts of C*, DFT's layers rebuild the face or react, so their saturation is unsure, and a real face may go on reacting."}, {"member": "CH3OH", "note": "None up to 923 K in rev-vdW-DF2, r²SCAN+rVV10, optB88-vdW and RPBE. The cycles already deposit from 898 K in r²SCAN+rVV10 (solid C), and only the favouring of that solid keeps this from counting. How much of it would form wasn't calculated. With no Hubbard U, rev-vdW-DF2 forms CoO from its elements with a static energy of -1.58 eV, 32% less in size than r²SCAN+rVV10's -2.33, so it may miss an oxide. The precursor's carbon has no sink in the model's main runs, so any that stays shuts the face, and limits the growth by assumption. A lack of deposition by the precursor alone, or a window's upper end, is therefore no sign that it's stable. In the other limit, if its carbon can also become graphite with no barrier, which may be too easy, the precursor alone first goes on depositing at 225 °C in rev-vdW-DF2. Only bare C atoms and chains become graphite, so any other fragments can jam the face, and delay that by over 100 K. Near or below the simulated amounts of C*, DFT's layers rebuild the face or react, so their saturation is unsure, and a real face may go on reacting."}, {"member": "H2", "note": "With shared crowding, 573 K. The cycles already deposit from 373 K in rev-vdW-DF2 (solid C), 348 K in r²SCAN+rVV10 (solid C), 373 K in optB88-vdW (solid C) and 548 K in RPBE (solid C), and only the favouring of that solid keeps this from counting. How much of it would form wasn't calculated. At 375 °C rev-vdW-DF2 favours solid C after CoCp(CO)2, by 1.15 eV an atom. The model keeps such atoms on top, for another dose to remove, so a real film may be less pure, or that solid. With no Hubbard U, rev-vdW-DF2 forms CoO from its elements with a static energy of -1.58 eV, 32% less in size than r²SCAN+rVV10's -2.33, so it may miss an oxide. The precursor's carbon has no sink in the model's main runs, so any that stays shuts the face, and limits the growth by assumption. A lack of deposition by the precursor alone, or a window's upper end, is therefore no sign that it's stable. In the other limit, if its carbon can also become graphite with no barrier, which may be too easy, the precursor alone first goes on depositing at 225 °C in rev-vdW-DF2. Only bare C atoms and chains become graphite, so any other fragments can jam the face, and delay that by over 100 K. Near or below the simulated amounts of C*, DFT's layers rebuild the face or react, so their saturation is unsure, and a real face may go on reacting.", "rev-vdW-DF2": 598.0, "r²SCAN+rVV10": 423.0, "optB88-vdW": 623.0, "RPBE": 673.0}, {"member": "H2O", "note": "With shared crowding, none. The cycles already deposit from 498 K in rev-vdW-DF2 (solid C), 323 K in r²SCAN+rVV10 (solid C), 523 K in optB88-vdW (solid C) and 623 K in RPBE (solid C), and only the favouring of that solid keeps this from counting. How much of it would form wasn't calculated. At 350 °C rev-vdW-DF2 favours solid C after CoCp(CO)2, by 0.97 eV an atom; and Co3O4 after H2O, by 0.29 eV an atom. The model keeps such atoms on top, for another dose to remove, so a real film may be less pure, or that solid. With no Hubbard U, rev-vdW-DF2 forms CoO from its elements with a static energy of -1.58 eV, 32% less in size than r²SCAN+rVV10's -2.33, so it may miss an oxide. The precursor's carbon has no sink in the model's main runs, so any that stays shuts the face, and limits the growth by assumption. A lack of deposition by the precursor alone, or a window's upper end, is therefore no sign that it's stable. In the other limit, if its carbon can also become graphite with no barrier, which may be too easy, the precursor alone first goes on depositing at 225 °C in rev-vdW-DF2. Only bare C atoms and chains become graphite, so any other fragments can jam the face, and delay that by over 100 K. At 275 °C in optB88-vdW the cycles don't settle, but swing, and their mean is given. Such swings need the model's uniform layer, and may not be real.", "rev-vdW-DF2": 548.0, "r²SCAN+rVV10": 598.0, "optB88-vdW": 548.0, "RPBE": 698.0}, {"member": "H2O2", "note": "With shared crowding, 923 K. The cycles already deposit from 523 K in rev-vdW-DF2 (solid C), 548 K in r²SCAN+rVV10 (solid C), 523 K in optB88-vdW (solid C) and 548 K in RPBE (solid C), and only the favouring of that solid keeps this from counting. How much of it would form wasn't calculated. At 350 °C rev-vdW-DF2 favours solid C after CoCp(CO)2, by 0.97 eV an atom; and Co3O4 after H2O2, by 0.19 eV an atom. The model keeps such atoms on top, for another dose to remove, so a real film may be less pure, or that solid. With no Hubbard U, rev-vdW-DF2 forms CoO from its elements with a static energy of -1.58 eV, 32% less in size than r²SCAN+rVV10's -2.33, so it may miss an oxide. The precursor's carbon has no sink in the model's main runs, so any that stays shuts the face, and limits the growth by assumption. A lack of deposition by the precursor alone, or a window's upper end, is therefore no sign that it's stable. In the other limit, if its carbon can also become graphite with no barrier, which may be too easy, the precursor alone first goes on depositing at 225 °C in rev-vdW-DF2. Only bare C atoms and chains become graphite, so any other fragments can jam the face, and delay that by over 100 K. At 275 °C in r²SCAN+rVV10; 275 °C in optB88-vdW the cycles don't settle, but swing, and their mean is given. Such swings need the model's uniform layer, and may not be real.", "rev-vdW-DF2": 548.0, "r²SCAN+rVV10": 598.0, "optB88-vdW": 548.0, "RPBE": 623.0}, {"member": "HCHO", "note": "None up to 923 K in rev-vdW-DF2, r²SCAN+rVV10 and optB88-vdW. The cycles already deposit from 698 K in rev-vdW-DF2 (solid C), 448 K in r²SCAN+rVV10 (solid C), 698 K in optB88-vdW (solid C) and 598 K in RPBE (solid C), and only the favouring of that solid keeps this from counting. How much of it would form wasn't calculated. With no Hubbard U, rev-vdW-DF2 forms CoO from its elements with a static energy of -1.58 eV, 32% less in size than r²SCAN+rVV10's -2.33, so it may miss an oxide. The precursor's carbon has no sink in the model's main runs, so any that stays shuts the face, and limits the growth by assumption. A lack of deposition by the precursor alone, or a window's upper end, is therefore no sign that it's stable. In the other limit, if its carbon can also become graphite with no barrier, which may be too easy, the precursor alone first goes on depositing at 225 °C in rev-vdW-DF2. Only bare C atoms and chains become graphite, so any other fragments can jam the face, and delay that by over 100 K. Near or below the simulated amounts of C*, DFT's layers rebuild the face or react, so their saturation is unsure, and a real face may go on reacting.", "RPBE": 723.0}, {"member": "HCOOH", "note": "With shared crowding, 748 K. The cycles already deposit from 348 K in r²SCAN+rVV10 (solid C), 598 K in optB88-vdW (solid C) and 648 K in RPBE (solid C), and only the favouring of that solid keeps this from counting. How much of it would form wasn't calculated. At 375 °C rev-vdW-DF2 favours solid C after CoCp(CO)2, by 1.11 eV an atom. The model keeps such atoms on top, for another dose to remove, so a real film may be less pure, or that solid. With no Hubbard U, rev-vdW-DF2 forms CoO from its elements with a static energy of -1.58 eV, 32% less in size than r²SCAN+rVV10's -2.33, so it may miss an oxide. The precursor's carbon has no sink in the model's main runs, so any that stays shuts the face, and limits the growth by assumption. A lack of deposition by the precursor alone, or a window's upper end, is therefore no sign that it's stable. In the other limit, if its carbon can also become graphite with no barrier, which may be too easy, the precursor alone first goes on depositing at 225 °C in rev-vdW-DF2. Only bare C atoms and chains become graphite, so any other fragments can jam the face, and delay that by over 100 K. At 325 °C in optB88-vdW the cycles don't settle, but swing, and their mean is given. Such swings need the model's uniform layer, and may not be real.", "rev-vdW-DF2": 598.0, "r²SCAN+rVV10": 723.0, "optB88-vdW": 648.0, "RPBE": 798.0}, {"member": "HI and then H2", "note": "None up to 923 K in RPBE. With shared crowding, 573 K. The cycles already deposit from 373 K in rev-vdW-DF2 (solid C) and 348 K in r²SCAN+rVV10 (solid C), and only the favouring of that solid keeps this from counting. How much of it would form wasn't calculated. At 375 °C rev-vdW-DF2 favours solid C after CoCp(CO)2, by 1.15 eV an atom; and C after HI, by 0.81 eV an atom. The model keeps such atoms on top, for another dose to remove, so a real film may be less pure, or that solid. With no Hubbard U, rev-vdW-DF2 forms CoO from its elements with a static energy of -1.58 eV, 32% less in size than r²SCAN+rVV10's -2.33, so it may miss an oxide. The precursor's carbon has no sink in the model's main runs, so any that stays shuts the face, and limits the growth by assumption. A lack of deposition by the precursor alone, or a window's upper end, is therefore no sign that it's stable. In the other limit, if its carbon can also become graphite with no barrier, which may be too easy, the precursor alone first goes on depositing at 225 °C in rev-vdW-DF2. Only bare C atoms and chains become graphite, so any other fragments can jam the face, and delay that by over 100 K. Up to 400 °C the film is etched as CoI2 in only some functionals (375 to 400 °C in r²SCAN+rVV10; 250 to 400 °C in RPBE), so that may be their error. Near or below the simulated amounts of C*, DFT's layers rebuild the face or react, so their saturation is unsure, and a real face may go on reacting.", "rev-vdW-DF2": 598.0, "r²SCAN+rVV10": 423.0, "optB88-vdW": 348.0}, {"member": "N2O", "note": "With shared crowding, 923 K. The cycles already deposit from 498 K in rev-vdW-DF2 (solid C), 523 K in r²SCAN+rVV10 (solid C), 523 K in optB88-vdW (solid C) and 623 K in RPBE (solid C), and only the favouring of that solid keeps this from counting. How much of it would form wasn't calculated. At 350 °C rev-vdW-DF2 favours solid C after CoCp(CO)2, by 0.97 eV an atom; and Co3O4 after N2O, by 0.19 eV an atom. The model keeps such atoms on top, for another dose to remove, so a real film may be less pure, or that solid. With no Hubbard U, rev-vdW-DF2 forms CoO from its elements with a static energy of -1.58 eV, 32% less in size than r²SCAN+rVV10's -2.33, so it may miss an oxide. The precursor's carbon has no sink in the model's main runs, so any that stays shuts the face, and limits the growth by assumption. A lack of deposition by the precursor alone, or a window's upper end, is therefore no sign that it's stable. In the other limit, if its carbon can also become graphite with no barrier, which may be too easy, the precursor alone first goes on depositing at 225 °C in rev-vdW-DF2. Only bare C atoms and chains become graphite, so any other fragments can jam the face, and delay that by over 100 K. At 275 °C in optB88-vdW the cycles don't settle, but swing, and their mean is given. Such swings need the model's uniform layer, and may not be real.", "rev-vdW-DF2": 548.0, "r²SCAN+rVV10": 573.0, "optB88-vdW": 548.0, "RPBE": 748.0}, {"member": "NH3", "note": "None up to 923 K in RPBE. With shared crowding, 923 K. The cycles already deposit from 573 K in rev-vdW-DF2 (solid C), 448 K in r²SCAN+rVV10 (solid C), 573 K in optB88-vdW (solid C) and 823 K in RPBE (solid C), and only the favouring of that solid keeps this from counting. How much of it would form wasn't calculated. With no Hubbard U, rev-vdW-DF2 forms CoO from its elements with a static energy of -1.58 eV, 32% less in size than r²SCAN+rVV10's -2.33, so it may miss an oxide. The precursor's carbon has no sink in the model's main runs, so any that stays shuts the face, and limits the growth by assumption. A lack of deposition by the precursor alone, or a window's upper end, is therefore no sign that it's stable. In the other limit, if its carbon can also become graphite with no barrier, which may be too easy, the precursor alone first goes on depositing at 225 °C in rev-vdW-DF2. Only bare C atoms and chains become graphite, so any other fragments can jam the face, and delay that by over 100 K. Near or below the simulated amounts of C*, DFT's layers rebuild the face or react, so their saturation is unsure, and a real face may go on reacting.", "rev-vdW-DF2": 723.0, "r²SCAN+rVV10": 698.0, "optB88-vdW": 648.0}, {"member": "NH3 and then H2", "note": "With shared crowding, 573 K. The cycles already deposit from 373 K in rev-vdW-DF2 (solid C), 348 K in r²SCAN+rVV10 (solid C) and 548 K in RPBE (solid C), and only the favouring of that solid keeps this from counting. How much of it would form wasn't calculated. At 375 °C rev-vdW-DF2 favours solid C after CoCp(CO)2, by 1.16 eV an atom; and C after NH3, by 0.31 eV an atom. The model keeps such atoms on top, for another dose to remove, so a real film may be less pure, or that solid. With no Hubbard U, rev-vdW-DF2 forms CoO from its elements with a static energy of -1.58 eV, 32% less in size than r²SCAN+rVV10's -2.33, so it may miss an oxide. The precursor's carbon has no sink in the model's main runs, so any that stays shuts the face, and limits the growth by assumption. A lack of deposition by the precursor alone, or a window's upper end, is therefore no sign that it's stable. In the other limit, if its carbon can also become graphite with no barrier, which may be too easy, the precursor alone first goes on depositing at 225 °C in rev-vdW-DF2. Only bare C atoms and chains become graphite, so any other fragments can jam the face, and delay that by over 100 K. At 300 °C in optB88-vdW the cycles don't settle, but swing, and their mean is given. Such swings need the model's uniform layer, and may not be real. Near or below the simulated amounts of C*, DFT's layers rebuild the face or react, so their saturation is unsure, and a real face may go on reacting.", "rev-vdW-DF2": 598.0, "r²SCAN+rVV10": 423.0, "optB88-vdW": 348.0, "RPBE": 673.0}, {"member": "O2", "note": "With shared crowding, 923 K. The cycles already deposit from 498 K in r²SCAN+rVV10 (solid C) and 498 K in optB88-vdW (solid Co3O4), and only the favouring of that solid keeps this from counting. How much of it would form wasn't calculated. At 300 °C rev-vdW-DF2 favours solid C after CoCp(CO)2, by 0.99 eV an atom; and Co3O4 after O2, by 0.73 eV an atom. The model keeps such atoms on top, for another dose to remove, so a real film may be less pure, or that solid. With O2 or O3 alone, all 12 checked published processes of Co, Cu, Ni and W gave oxides, which can't grow in these cycles, so the growth of metallic Co is probably false. With no Hubbard U, rev-vdW-DF2 forms CoO from its elements with a static energy of -1.58 eV, 32% less in size than r²SCAN+rVV10's -2.33, so it may miss an oxide. The precursor's carbon has no sink in the model's main runs, so any that stays shuts the face, and limits the growth by assumption. A lack of deposition by the precursor alone, or a window's upper end, is therefore no sign that it's stable. In the other limit, if its carbon can also become graphite with no barrier, which may be too easy, the precursor alone first goes on depositing at 225 °C in rev-vdW-DF2. Only bare C atoms and chains become graphite, so any other fragments can jam the face, and delay that by over 100 K. CoO leaves as fast as its vapour pressure in the model allows at 650 °C in RPBE. That rate is an upper bound, and the pressure can be several powers of ten off, so any etching, onset or end of growth there is unsure. ", "rev-vdW-DF2": 473.0, "r²SCAN+rVV10": 598.0, "optB88-vdW": 623.0, "RPBE": 623.0}, {"member": "O2 and then CH3OH", "note": "With shared crowding, 898 K. The cycles already deposit from 448 K in rev-vdW-DF2 (solid C) and 473 K in r²SCAN+rVV10 (solid C), and only the favouring of that solid keeps this from counting. How much of it would form wasn't calculated. At 300 °C rev-vdW-DF2 favours solid C after CoCp(CO)2, by 1.14 eV an atom; and Co3O4 after O2, by 0.73 eV an atom; and C after CH3OH, by 0.45 eV an atom. The model keeps such atoms on top, for another dose to remove, so a real film may be less pure, or that solid. With no Hubbard U, rev-vdW-DF2 forms CoO from its elements with a static energy of -1.58 eV, 32% less in size than r²SCAN+rVV10's -2.33, so it may miss an oxide. The precursor's carbon has no sink in the model's main runs, so any that stays shuts the face, and limits the growth by assumption. A lack of deposition by the precursor alone, or a window's upper end, is therefore no sign that it's stable. In the other limit, if its carbon can also become graphite with no barrier, which may be too easy, the precursor alone first goes on depositing at 225 °C in rev-vdW-DF2. Only bare C atoms and chains become graphite, so any other fragments can jam the face, and delay that by over 100 K. CoO leaves as fast as its vapour pressure in the model allows at 650 °C in RPBE. That rate is an upper bound, and the pressure can be several powers of ten off, so any etching, onset or end of growth there is unsure. At 175 °C in rev-vdW-DF2; 200 °C in r²SCAN+rVV10 the cycles don't settle, but swing, and their mean is given. Such swings need the model's uniform layer, and may not be real. Near or below the simulated amounts of C*, DFT's layers rebuild the face or react, so their saturation is unsure, and a real face may go on reacting.", "rev-vdW-DF2": 473.0, "r²SCAN+rVV10": 523.0, "optB88-vdW": 498.0, "RPBE": 623.0}, {"member": "O2 and then H2", "note": "With shared crowding, 573 K. The cycles already deposit from 448 K in rev-vdW-DF2 (solid C), 323 K in r²SCAN+rVV10 (solid C), 473 K in optB88-vdW (solid C) and 498 K in RPBE (solid C), and only the favouring of that solid keeps this from counting. How much of it would form wasn't calculated. At 300 °C rev-vdW-DF2 favours solid C after CoCp(CO)2, by 1.13 eV an atom; and Co3O4 after O2, by 0.73 eV an atom. The model keeps such atoms on top, for another dose to remove, so a real film may be less pure, or that solid. With no Hubbard U, rev-vdW-DF2 forms CoO from its elements with a static energy of -1.58 eV, 32% less in size than r²SCAN+rVV10's -2.33, so it may miss an oxide. The precursor's carbon has no sink in the model's main runs, so any that stays shuts the face, and limits the growth by assumption. A lack of deposition by the precursor alone, or a window's upper end, is therefore no sign that it's stable. In the other limit, if its carbon can also become graphite with no barrier, which may be too easy, the precursor alone first goes on depositing at 225 °C in rev-vdW-DF2. Only bare C atoms and chains become graphite, so any other fragments can jam the face, and delay that by over 100 K. CoO leaves as fast as its vapour pressure in the model allows at 650 °C in RPBE. That rate is an upper bound, and the pressure can be several powers of ten off, so any etching, onset or end of growth there is unsure. At 175 °C in rev-vdW-DF2; 200 °C in r²SCAN+rVV10 the cycles don't settle, but swing, and their mean is given. Such swings need the model's uniform layer, and may not be real.", "rev-vdW-DF2": 473.0, "r²SCAN+rVV10": 423.0, "optB88-vdW": 498.0, "RPBE": 548.0}, {"member": "O2 and then NH3", "note": "With shared crowding, 648 K. The cycles already deposit from 448 K in rev-vdW-DF2 (solid C), 473 K in r²SCAN+rVV10 (solid C) and 498 K in optB88-vdW (solid Co3O4), and only the favouring of that solid keeps this from counting. How much of it would form wasn't calculated. At 300 °C rev-vdW-DF2 favours solid C after CoCp(CO)2, by 0.99 eV an atom; and Co3O4 after O2, by 0.73 eV an atom; and Co3O4 after NH3, by 0.50 eV an atom. The model keeps such atoms on top, for another dose to remove, so a real film may be less pure, or that solid. With no Hubbard U, rev-vdW-DF2 forms CoO from its elements with a static energy of -1.58 eV, 32% less in size than r²SCAN+rVV10's -2.33, so it may miss an oxide. The precursor's carbon has no sink in the model's main runs, so any that stays shuts the face, and limits the growth by assumption. A lack of deposition by the precursor alone, or a window's upper end, is therefore no sign that it's stable. In the other limit, if its carbon can also become graphite with no barrier, which may be too easy, the precursor alone first goes on depositing at 225 °C in rev-vdW-DF2. Only bare C atoms and chains become graphite, so any other fragments can jam the face, and delay that by over 100 K. CoO leaves as fast as its vapour pressure in the model allows at 650 °C in RPBE. That rate is an upper bound, and the pressure can be several powers of ten off, so any etching, onset or end of growth there is unsure. At 175 °C in rev-vdW-DF2; 200 °C in r²SCAN+rVV10 the cycles don't settle, but swing, and their mean is given. Such swings need the model's uniform layer, and may not be real.", "rev-vdW-DF2": 473.0, "r²SCAN+rVV10": 573.0, "optB88-vdW": 623.0, "RPBE": 623.0}, {"member": "O3", "note": "With shared crowding, 923 K. The cycles already deposit from 498 K in r²SCAN+rVV10 (solid C) and 498 K in optB88-vdW (solid Co3O4), and only the favouring of that solid keeps this from counting. How much of it would form wasn't calculated. At 300 °C rev-vdW-DF2 favours solid C after CoCp(CO)2, by 0.99 eV an atom; and Co3O4 after O3, by 0.84 eV an atom. The model keeps such atoms on top, for another dose to remove, so a real film may be less pure, or that solid. With O2 or O3 alone, all 12 checked published processes of Co, Cu, Ni and W gave oxides, which can't grow in these cycles, so the growth of metallic Co is probably false. With no Hubbard U, rev-vdW-DF2 forms CoO from its elements with a static energy of -1.58 eV, 32% less in size than r²SCAN+rVV10's -2.33, so it may miss an oxide. The precursor's carbon has no sink in the model's main runs, so any that stays shuts the face, and limits the growth by assumption. A lack of deposition by the precursor alone, or a window's upper end, is therefore no sign that it's stable. In the other limit, if its carbon can also become graphite with no barrier, which may be too easy, the precursor alone first goes on depositing at 225 °C in rev-vdW-DF2. Only bare C atoms and chains become graphite, so any other fragments can jam the face, and delay that by over 100 K. CoO leaves as fast as its vapour pressure in the model allows at 650 °C in RPBE. That rate is an upper bound, and the pressure can be several powers of ten off, so any etching, onset or end of growth there is unsure. ", "rev-vdW-DF2": 473.0, "r²SCAN+rVV10": 598.0, "optB88-vdW": 623.0, "RPBE": 623.0}, {"member": "O3 and then H2", "note": "Perhaps lower in r²SCAN+rVV10. With shared crowding, 573 K. The cycles already deposit from 448 K in rev-vdW-DF2 (solid C), 473 K in optB88-vdW (solid C) and 498 K in RPBE (solid C), and only the favouring of that solid keeps this from counting. How much of it would form wasn't calculated. At 300 °C rev-vdW-DF2 favours solid C after CoCp(CO)2, by 1.13 eV an atom; and Co3O4 after O3, by 0.84 eV an atom. The model keeps such atoms on top, for another dose to remove, so a real film may be less pure, or that solid. With no Hubbard U, rev-vdW-DF2 forms CoO from its elements with a static energy of -1.58 eV, 32% less in size than r²SCAN+rVV10's -2.33, so it may miss an oxide. The precursor's carbon has no sink in the model's main runs, so any that stays shuts the face, and limits the growth by assumption. A lack of deposition by the precursor alone, or a window's upper end, is therefore no sign that it's stable. In the other limit, if its carbon can also become graphite with no barrier, which may be too easy, the precursor alone first goes on depositing at 225 °C in rev-vdW-DF2. Only bare C atoms and chains become graphite, so any other fragments can jam the face, and delay that by over 100 K. CoO leaves as fast as its vapour pressure in the model allows at 650 °C in RPBE. That rate is an upper bound, and the pressure can be several powers of ten off, so any etching, onset or end of growth there is unsure. At 175 °C in rev-vdW-DF2; 200 °C in r²SCAN+rVV10 the cycles don't settle, but swing, and their mean is given. Such swings need the model's uniform layer, and may not be real.", "rev-vdW-DF2": 473.0, "r²SCAN+rVV10": 323.0, "optB88-vdW": 498.0, "RPBE": 548.0}, {"member": "chd", "note": "None up to 923 K in rev-vdW-DF2, r²SCAN+rVV10, optB88-vdW and RPBE. The cycles already deposit from 373 K in rev-vdW-DF2 (solid C), 348 K in r²SCAN+rVV10 (solid C), 573 K in optB88-vdW (solid C) and 823 K in RPBE (solid C), and only the favouring of that solid keeps this from counting. How much of it would form wasn't calculated. With no Hubbard U, rev-vdW-DF2 forms CoO from its elements with a static energy of -1.58 eV, 32% less in size than r²SCAN+rVV10's -2.33, so it may miss an oxide. The precursor's carbon has no sink in the model's main runs, so any that stays shuts the face, and limits the growth by assumption. A lack of deposition by the precursor alone, or a window's upper end, is therefore no sign that it's stable. In the other limit, if its carbon can also become graphite with no barrier, which may be too easy, the precursor alone first goes on depositing at 225 °C in rev-vdW-DF2. Only bare C atoms and chains become graphite, so any other fragments can jam the face, and delay that by over 100 K. At 250 to 275 °C in rev-vdW-DF2; 275 °C in r²SCAN+rVV10 the cycles don't settle, but swing, and their mean is given. Such swings need the model's uniform layer, and may not be real. Near or below the simulated amounts of C*, DFT's layers rebuild the face or react, so their saturation is unsure, and a real face may go on reacting."}], "agreement": {"margin": 25.0, "all methods but RPBE": {"on_each_member's_sign": {"agree": 15, "disagree": 0}, "on_each_pair's_order": {"agree": 25, "disagree": 41, "too_close_to_tell": 39}}, "all methods": {"on_each_member's_sign": {"agree": 15, "disagree": 0}, "on_each_pair's_order": {"agree": 24, "disagree": 41, "too_close_to_tell": 40}}, "r²SCAN+rVV10 against rev-vdW-DF2": {"on_each_member's_sign": {"agree": 15, "disagree": 0}, "on_each_pair's_order": {"agree": 35, "disagree": 28, "too_close_to_tell": 42}, "mean_difference": -18.3, "mean_absolute_difference_as_percent_of_the_mean_size": 19.2, "mean_absolute_difference_in_changes_between_members_as_percent_of_their_mean_size": 173.5}, "optB88-vdW against rev-vdW-DF2": {"on_each_member's_sign": {"agree": 15, "disagree": 0}, "on_each_pair's_order": {"agree": 35, "disagree": 27, "too_close_to_tell": 43}, "mean_difference": 3.33, "mean_absolute_difference_as_percent_of_the_mean_size": 14.6, "mean_absolute_difference_in_changes_between_members_as_percent_of_their_mean_size": 156.5}, "RPBE against rev-vdW-DF2": {"on_each_member's_sign": {"agree": 13, "disagree": 0}, "on_each_pair's_order": {"agree": 44, "disagree": 3, "too_close_to_tell": 31}, "mean_difference": 125.0, "mean_absolute_difference_as_percent_of_the_mean_size": 23.6, "mean_absolute_difference_in_changes_between_members_as_percent_of_their_mean_size": 84.8}}}, {"quantity": "the width of the film's window of self-limited growth up to 400 °C, in K (25 for each temperature in it)", "methods_and_checks": ["Our own mean-field simulations of thermal ALD on one face of the film, every 25 °C from 50 to 650 °C, with rate constants from plane-wave DFT: rev-vdW-DF2's structures and vibrations, and each functional's single points. Doses are 10 Pa of the precursor for 2 s and 100 Pa of each co-reactant for 10 s. optB88-vdW is close kin to rev-vdW-DF2, and RPBE has no dispersion, which can give a molecule a false barrier to landing. The model has only the film's own surface and buries free carbon only where a quantity says so, so it can miss the decomposition that ends a real window. It assumes that by-products never return, so that an uphill cycle can run, that a dose of Si or B limits itself, and that just one layer of a compound film can react in a cycle, and mixes freely. It also assumes that H and a co-reactant's own species don't crowd the precursor's, though in DFT's layers they do. Many windows rest on that, so a note gives rev-vdW-DF2's value with shared crowding where it differs. Each cycle has its own list of steps, whose choice can change a carbon-bearing precursor's growth hundreds of times, and decide whether there is any. A full layer can jam, since a step's products need their whole size in it, which can give a false lack of growth. Growth can be very sensitive to those sizes: making one residue 7% smaller cut one cycle's a hundredfold, and giving fragments that differ only in H their own sizes, in place of one, moved some onsets by over 200 K, in several functionals alike. Growth counts as the film's where it's near its composition, the precursor doesn't go on depositing with its residues, and no one foreign solid stays favoured, with over one atom a nm² of its foreign elements on the face, through all the doses (in unlimited growth, the precursor's) of the last cycle, or of most of the last ones where they swing. One usually is after some dose, so a real film may be impure. Growth doesn't count as self-limited where a longer dose of the precursor, or of a co-reactant with Al or Zn, was found to raise the deposit steeply, to several layers. All four functionals put every checked deposition from a halide, a carbonyl or RuO4 too far uphill, by about half of its enthalpy's mean size, so a lack of growth, or etching, may be false even where they agree. This model missed our pass mark against published processes (70% of each outcome right, and temperatures within 50 K, better than guessing their median and 75% in order). So did an earlier version, whose cases guided its changes. It ran at its own doses, on flat faces, and is fitted to no case, but wasn't built blind to any. Growth counted, self-limited or not, at any temperature that the paper tried, unless one foreign solid stayed favoured. The figures are rev-vdW-DF2's. Its new cases are too few for a pass. Of 6 processes that grew the metal, it grew it in 3, but all of those are just old cases with one more dose. In 6 that grew an oxide or a nitride, it grew no metal, but nothing else either. For 7 precursors, its temperatures of decomposition were a mean 219 K from the published ones (42% of the absolute temperature; +162 K with its sign), or 120 K (23%; +40 K) if their carbon can become graphite, against 85 K for guessing their median. Many of the published ones are only upper bounds, and one is disputed. On the old cases, which are no test of the changes, it grew the metal in 19 of the 24 that did (RPBE in 4, and rev-vdW-DF2 in 2 if every adsorbate crowds every other), and wrongly in 3 of the 11 that didn't. It was off by 78 K (16%; +58 K) in 18 lowest reported temperatures of growth, against 47 K for guessing, and by 267 K (50%; +255 K) in 8 of decomposition, or 126 K (24%; +37 K) with graphite, against 86 K. Temperatures outside 50 to 650 °C count as those ends, and without graphite 9 of the 15 precursors didn't decompose below 650 °C. Most of the processes that grew the metal burn the ligands of Ru, Rh or Ir, and none confirms the model's growth from a chloride, or of a silicide or an aluminide. The model also missed our pass mark on published processes for Co, Cu, Ni, Pt, W and four nitrides, with no silicide or aluminide among them. They were listed beforehand, but the model was then changed after runs on closely related cycles, and a few weren't calculated. In rev-vdW-DF2 it grew the metal in 13 of 15 that did (7 if every adsorbate crowds every other, and 4 in RPBE), though two of those were only a Cu precursor's own decomposition. The count stayed at 13 until more of nitrogen's steps were added, which made it 14, but that came after these results had been seen, so the gain is no test. It grew the metal in just 2 of 12 more that had been set aside as poorer tests. It grew a conducting nitride in 2 of 10 that did, and only from 450 °C. Of 28 that gave an oxide, another nitride or nothing, it wrongly grew the conductor in 11 (4 with that crowding), and nothing in 14. With O₂ or O₃ as the only co-reactant, all 12 processes of Co, Cu, Ni and W really gave oxides, but it gave the metal in 7. It was off by a mean 122 K (23% of the absolute temperature; +89 K with its sign) in 11 lowest reported temperatures of growth, most of all on the nitrides, against 79 K for guessing their median. In 11 temperatures of decomposition, many only bounds and none on Cu or Ni, it was off by 264 K (51%; +264 K), or 135 K (26%; +84 K) with graphite, against 66 K. Those figures count as 650 °C the 2 that didn't grow below that, and the 7 that didn't decompose (1 with graphite)."], "members": [{"member": "(CH3)2NNH2", "note": "With no Hubbard U, rev-vdW-DF2 forms CoO from its elements with a static energy of -1.58 eV, 32% less in size than r²SCAN+rVV10's -2.33, so it may miss an oxide. The precursor's carbon has no sink in the model's main runs, so any that stays shuts the face, and limits the growth by assumption. A lack of deposition by the precursor alone, or a window's upper end, is therefore no sign that it's stable. In the other limit, if its carbon can also become graphite with no barrier, which may be too easy, the precursor alone first goes on depositing at 225 °C in rev-vdW-DF2. Only bare C atoms and chains become graphite, so any other fragments can jam the face, and delay that by over 100 K. Near or below the simulated amounts of C*, DFT's layers rebuild the face or react, so their saturation is unsure, and a real face may go on reacting.", "rev-vdW-DF2": 0.0, "r²SCAN+rVV10": 0.0, "optB88-vdW": 0.0, "RPBE": 0.0}, {"member": "(CH3)3CNH2", "note": "With no Hubbard U, rev-vdW-DF2 forms CoO from its elements with a static energy of -1.58 eV, 32% less in size than r²SCAN+rVV10's -2.33, so it may miss an oxide. The precursor's carbon has no sink in the model's main runs, so any that stays shuts the face, and limits the growth by assumption. A lack of deposition by the precursor alone, or a window's upper end, is therefore no sign that it's stable. In the other limit, if its carbon can also become graphite with no barrier, which may be too easy, the precursor alone first goes on depositing at 225 °C in rev-vdW-DF2. Only bare C atoms and chains become graphite, so any other fragments can jam the face, and delay that by over 100 K. Near or below the simulated amounts of C*, DFT's layers rebuild the face or react, so their saturation is unsure, and a real face may go on reacting.", "rev-vdW-DF2": 0.0, "r²SCAN+rVV10": 0.0, "optB88-vdW": 0.0, "RPBE": 0.0}, {"member": "CH3CH(CH3)OH", "note": "With no Hubbard U, rev-vdW-DF2 forms CoO from its elements with a static energy of -1.58 eV, 32% less in size than r²SCAN+rVV10's -2.33, so it may miss an oxide. The precursor's carbon has no sink in the model's main runs, so any that stays shuts the face, and limits the growth by assumption. A lack of deposition by the precursor alone, or a window's upper end, is therefore no sign that it's stable. In the other limit, if its carbon can also become graphite with no barrier, which may be too easy, the precursor alone first goes on depositing at 225 °C in rev-vdW-DF2. Only bare C atoms and chains become graphite, so any other fragments can jam the face, and delay that by over 100 K. Near or below the simulated amounts of C*, DFT's layers rebuild the face or react, so their saturation is unsure, and a real face may go on reacting.", "rev-vdW-DF2": 0.0, "r²SCAN+rVV10": 0.0, "optB88-vdW": 0.0, "RPBE": 0.0}, {"member": "CH3CH2I and then H2", "note": "With shared crowding, 125 K. The precursor's own deposition leaves 0 K of rev-vdW-DF2's window if its carbon can also become graphite with no barrier. At 375 °C rev-vdW-DF2 favours solid C after CoCp(CO)2, by 1.15 eV an atom; and C after CH3CH2I, by 1.20 eV an atom. The model keeps such atoms on top, for another dose to remove, so a real film may be less pure, or that solid. With no Hubbard U, rev-vdW-DF2 forms CoO from its elements with a static energy of -1.58 eV, 32% less in size than r²SCAN+rVV10's -2.33, so it may miss an oxide. The precursor's carbon has no sink in the model's main runs, so any that stays shuts the face, and limits the growth by assumption. A lack of deposition by the precursor alone, or a window's upper end, is therefore no sign that it's stable. In the other limit, if its carbon can also become graphite with no barrier, which may be too easy, the precursor alone first goes on depositing at 225 °C in rev-vdW-DF2. Only bare C atoms and chains become graphite, so any other fragments can jam the face, and delay that by over 100 K. Near or below the simulated amounts of C*, DFT's layers rebuild the face or react, so their saturation is unsure, and a real face may go on reacting.", "rev-vdW-DF2": 100.0, "r²SCAN+rVV10": 175.0, "optB88-vdW": 75.0, "RPBE": 0.0}, {"member": "CH3CH2OH", "note": "With no Hubbard U, rev-vdW-DF2 forms CoO from its elements with a static energy of -1.58 eV, 32% less in size than r²SCAN+rVV10's -2.33, so it may miss an oxide. The precursor's carbon has no sink in the model's main runs, so any that stays shuts the face, and limits the growth by assumption. A lack of deposition by the precursor alone, or a window's upper end, is therefore no sign that it's stable. In the other limit, if its carbon can also become graphite with no barrier, which may be too easy, the precursor alone first goes on depositing at 225 °C in rev-vdW-DF2. Only bare C atoms and chains become graphite, so any other fragments can jam the face, and delay that by over 100 K. Near or below the simulated amounts of C*, DFT's layers rebuild the face or react, so their saturation is unsure, and a real face may go on reacting.", "rev-vdW-DF2": 0.0, "r²SCAN+rVV10": 0.0, "optB88-vdW": 0.0, "RPBE": 0.0}, {"member": "CH3OH", "note": "With no Hubbard U, rev-vdW-DF2 forms CoO from its elements with a static energy of -1.58 eV, 32% less in size than r²SCAN+rVV10's -2.33, so it may miss an oxide. The precursor's carbon has no sink in the model's main runs, so any that stays shuts the face, and limits the growth by assumption. A lack of deposition by the precursor alone, or a window's upper end, is therefore no sign that it's stable. In the other limit, if its carbon can also become graphite with no barrier, which may be too easy, the precursor alone first goes on depositing at 225 °C in rev-vdW-DF2. Only bare C atoms and chains become graphite, so any other fragments can jam the face, and delay that by over 100 K. Near or below the simulated amounts of C*, DFT's layers rebuild the face or react, so their saturation is unsure, and a real face may go on reacting.", "rev-vdW-DF2": 0.0, "r²SCAN+rVV10": 0.0, "optB88-vdW": 0.0, "RPBE": 0.0}, {"member": "H2", "note": "With shared crowding, 125 K. The precursor's own deposition leaves 0 K of rev-vdW-DF2's window if its carbon can also become graphite with no barrier. At 375 °C rev-vdW-DF2 favours solid C after CoCp(CO)2, by 1.15 eV an atom. The model keeps such atoms on top, for another dose to remove, so a real film may be less pure, or that solid. With no Hubbard U, rev-vdW-DF2 forms CoO from its elements with a static energy of -1.58 eV, 32% less in size than r²SCAN+rVV10's -2.33, so it may miss an oxide. The precursor's carbon has no sink in the model's main runs, so any that stays shuts the face, and limits the growth by assumption. A lack of deposition by the precursor alone, or a window's upper end, is therefore no sign that it's stable. In the other limit, if its carbon can also become graphite with no barrier, which may be too easy, the precursor alone first goes on depositing at 225 °C in rev-vdW-DF2. Only bare C atoms and chains become graphite, so any other fragments can jam the face, and delay that by over 100 K. Near or below the simulated amounts of C*, DFT's layers rebuild the face or react, so their saturation is unsure, and a real face may go on reacting.", "rev-vdW-DF2": 100.0, "r²SCAN+rVV10": 175.0, "optB88-vdW": 75.0, "RPBE": 25.0}, {"member": "H2O", "note": "With shared crowding, 0 K. The precursor's own deposition leaves 0 K of rev-vdW-DF2's window if its carbon can also become graphite with no barrier. At 350 °C rev-vdW-DF2 favours solid C after CoCp(CO)2, by 0.97 eV an atom; and Co3O4 after H2O, by 0.29 eV an atom. The model keeps such atoms on top, for another dose to remove, so a real film may be less pure, or that solid. With no Hubbard U, rev-vdW-DF2 forms CoO from its elements with a static energy of -1.58 eV, 32% less in size than r²SCAN+rVV10's -2.33, so it may miss an oxide. The precursor's carbon has no sink in the model's main runs, so any that stays shuts the face, and limits the growth by assumption. A lack of deposition by the precursor alone, or a window's upper end, is therefore no sign that it's stable. In the other limit, if its carbon can also become graphite with no barrier, which may be too easy, the precursor alone first goes on depositing at 225 °C in rev-vdW-DF2. Only bare C atoms and chains become graphite, so any other fragments can jam the face, and delay that by over 100 K. At 275 °C in optB88-vdW the cycles don't settle, but swing, and their mean is given. Such swings need the model's uniform layer, and may not be real.", "rev-vdW-DF2": 150.0, "r²SCAN+rVV10": 100.0, "optB88-vdW": 125.0, "RPBE": 0.0}, {"member": "H2O2", "note": "With shared crowding, 0 K. The precursor's own deposition leaves 0 K of rev-vdW-DF2's window if its carbon can also become graphite with no barrier. At 350 °C rev-vdW-DF2 favours solid C after CoCp(CO)2, by 0.97 eV an atom; and Co3O4 after H2O2, by 0.19 eV an atom. The model keeps such atoms on top, for another dose to remove, so a real film may be less pure, or that solid. With no Hubbard U, rev-vdW-DF2 forms CoO from its elements with a static energy of -1.58 eV, 32% less in size than r²SCAN+rVV10's -2.33, so it may miss an oxide. The precursor's carbon has no sink in the model's main runs, so any that stays shuts the face, and limits the growth by assumption. A lack of deposition by the precursor alone, or a window's upper end, is therefore no sign that it's stable. In the other limit, if its carbon can also become graphite with no barrier, which may be too easy, the precursor alone first goes on depositing at 225 °C in rev-vdW-DF2. Only bare C atoms and chains become graphite, so any other fragments can jam the face, and delay that by over 100 K. At 275 °C in r²SCAN+rVV10; 275 °C in optB88-vdW the cycles don't settle, but swing, and their mean is given. Such swings need the model's uniform layer, and may not be real.", "rev-vdW-DF2": 150.0, "r²SCAN+rVV10": 100.0, "optB88-vdW": 100.0, "RPBE": 75.0}, {"member": "HCHO", "note": "With no Hubbard U, rev-vdW-DF2 forms CoO from its elements with a static energy of -1.58 eV, 32% less in size than r²SCAN+rVV10's -2.33, so it may miss an oxide. The precursor's carbon has no sink in the model's main runs, so any that stays shuts the face, and limits the growth by assumption. A lack of deposition by the precursor alone, or a window's upper end, is therefore no sign that it's stable. In the other limit, if its carbon can also become graphite with no barrier, which may be too easy, the precursor alone first goes on depositing at 225 °C in rev-vdW-DF2. Only bare C atoms and chains become graphite, so any other fragments can jam the face, and delay that by over 100 K. Near or below the simulated amounts of C*, DFT's layers rebuild the face or react, so their saturation is unsure, and a real face may go on reacting.", "rev-vdW-DF2": 0.0, "r²SCAN+rVV10": 0.0, "optB88-vdW": 0.0, "RPBE": 0.0}, {"member": "HCOOH", "note": "With shared crowding, 0 K. The precursor's own deposition leaves 0 K of rev-vdW-DF2's window if its carbon can also become graphite with no barrier. At 375 °C rev-vdW-DF2 favours solid C after CoCp(CO)2, by 1.11 eV an atom. The model keeps such atoms on top, for another dose to remove, so a real film may be less pure, or that solid. With no Hubbard U, rev-vdW-DF2 forms CoO from its elements with a static energy of -1.58 eV, 32% less in size than r²SCAN+rVV10's -2.33, so it may miss an oxide. The precursor's carbon has no sink in the model's main runs, so any that stays shuts the face, and limits the growth by assumption. A lack of deposition by the precursor alone, or a window's upper end, is therefore no sign that it's stable. In the other limit, if its carbon can also become graphite with no barrier, which may be too easy, the precursor alone first goes on depositing at 225 °C in rev-vdW-DF2. Only bare C atoms and chains become graphite, so any other fragments can jam the face, and delay that by over 100 K. At 325 °C in optB88-vdW the cycles don't settle, but swing, and their mean is given. Such swings need the model's uniform layer, and may not be real.", "rev-vdW-DF2": 100.0, "r²SCAN+rVV10": 0.0, "optB88-vdW": 50.0, "RPBE": 0.0}, {"member": "HI and then H2", "note": "With shared crowding, 125 K. The precursor's own deposition leaves 0 K of rev-vdW-DF2's window if its carbon can also become graphite with no barrier. At 375 °C rev-vdW-DF2 favours solid C after CoCp(CO)2, by 1.15 eV an atom; and C after HI, by 0.81 eV an atom. The model keeps such atoms on top, for another dose to remove, so a real film may be less pure, or that solid. With no Hubbard U, rev-vdW-DF2 forms CoO from its elements with a static energy of -1.58 eV, 32% less in size than r²SCAN+rVV10's -2.33, so it may miss an oxide. The precursor's carbon has no sink in the model's main runs, so any that stays shuts the face, and limits the growth by assumption. A lack of deposition by the precursor alone, or a window's upper end, is therefore no sign that it's stable. In the other limit, if its carbon can also become graphite with no barrier, which may be too easy, the precursor alone first goes on depositing at 225 °C in rev-vdW-DF2. Only bare C atoms and chains become graphite, so any other fragments can jam the face, and delay that by over 100 K. Up to 400 °C the film is etched as CoI2 in only some functionals (375 to 400 °C in r²SCAN+rVV10; 250 to 400 °C in RPBE), so that may be their error. Near or below the simulated amounts of C*, DFT's layers rebuild the face or react, so their saturation is unsure, and a real face may go on reacting.", "rev-vdW-DF2": 100.0, "r²SCAN+rVV10": 125.0, "optB88-vdW": 100.0, "RPBE": 0.0}, {"member": "N2O", "note": "With shared crowding, 0 K. The precursor's own deposition leaves 0 K of rev-vdW-DF2's window if its carbon can also become graphite with no barrier. At 350 °C rev-vdW-DF2 favours solid C after CoCp(CO)2, by 0.97 eV an atom; and Co3O4 after N2O, by 0.19 eV an atom. The model keeps such atoms on top, for another dose to remove, so a real film may be less pure, or that solid. With no Hubbard U, rev-vdW-DF2 forms CoO from its elements with a static energy of -1.58 eV, 32% less in size than r²SCAN+rVV10's -2.33, so it may miss an oxide. The precursor's carbon has no sink in the model's main runs, so any that stays shuts the face, and limits the growth by assumption. A lack of deposition by the precursor alone, or a window's upper end, is therefore no sign that it's stable. In the other limit, if its carbon can also become graphite with no barrier, which may be too easy, the precursor alone first goes on depositing at 225 °C in rev-vdW-DF2. Only bare C atoms and chains become graphite, so any other fragments can jam the face, and delay that by over 100 K. At 275 °C in optB88-vdW the cycles don't settle, but swing, and their mean is given. Such swings need the model's uniform layer, and may not be real.", "rev-vdW-DF2": 150.0, "r²SCAN+rVV10": 125.0, "optB88-vdW": 100.0, "RPBE": 0.0}, {"member": "NH3", "note": "With no Hubbard U, rev-vdW-DF2 forms CoO from its elements with a static energy of -1.58 eV, 32% less in size than r²SCAN+rVV10's -2.33, so it may miss an oxide. The precursor's carbon has no sink in the model's main runs, so any that stays shuts the face, and limits the growth by assumption. A lack of deposition by the precursor alone, or a window's upper end, is therefore no sign that it's stable. In the other limit, if its carbon can also become graphite with no barrier, which may be too easy, the precursor alone first goes on depositing at 225 °C in rev-vdW-DF2. Only bare C atoms and chains become graphite, so any other fragments can jam the face, and delay that by over 100 K. Near or below the simulated amounts of C*, DFT's layers rebuild the face or react, so their saturation is unsure, and a real face may go on reacting.", "rev-vdW-DF2": 0.0, "r²SCAN+rVV10": 0.0, "optB88-vdW": 50.0, "RPBE": 0.0}, {"member": "NH3 and then H2", "note": "With shared crowding, 125 K. The precursor's own deposition leaves 0 K of rev-vdW-DF2's window if its carbon can also become graphite with no barrier. At 375 °C rev-vdW-DF2 favours solid C after CoCp(CO)2, by 1.16 eV an atom; and C after NH3, by 0.31 eV an atom. The model keeps such atoms on top, for another dose to remove, so a real film may be less pure, or that solid. With no Hubbard U, rev-vdW-DF2 forms CoO from its elements with a static energy of -1.58 eV, 32% less in size than r²SCAN+rVV10's -2.33, so it may miss an oxide. The precursor's carbon has no sink in the model's main runs, so any that stays shuts the face, and limits the growth by assumption. A lack of deposition by the precursor alone, or a window's upper end, is therefore no sign that it's stable. In the other limit, if its carbon can also become graphite with no barrier, which may be too easy, the precursor alone first goes on depositing at 225 °C in rev-vdW-DF2. Only bare C atoms and chains become graphite, so any other fragments can jam the face, and delay that by over 100 K. At 300 °C in optB88-vdW the cycles don't settle, but swing, and their mean is given. Such swings need the model's uniform layer, and may not be real. Near or below the simulated amounts of C*, DFT's layers rebuild the face or react, so their saturation is unsure, and a real face may go on reacting.", "rev-vdW-DF2": 100.0, "r²SCAN+rVV10": 200.0, "optB88-vdW": 100.0, "RPBE": 25.0}, {"member": "O2", "note": "With shared crowding, 0 K. The precursor's own deposition leaves 25 K of rev-vdW-DF2's window if its carbon can also become graphite with no barrier. At 300 °C rev-vdW-DF2 favours solid C after CoCp(CO)2, by 0.99 eV an atom; and Co3O4 after O2, by 0.73 eV an atom. The model keeps such atoms on top, for another dose to remove, so a real film may be less pure, or that solid. With O2 or O3 alone, all 12 checked published processes of Co, Cu, Ni and W gave oxides, which can't grow in these cycles, so the growth of metallic Co is probably false. With no Hubbard U, rev-vdW-DF2 forms CoO from its elements with a static energy of -1.58 eV, 32% less in size than r²SCAN+rVV10's -2.33, so it may miss an oxide. The precursor's carbon has no sink in the model's main runs, so any that stays shuts the face, and limits the growth by assumption. A lack of deposition by the precursor alone, or a window's upper end, is therefore no sign that it's stable. In the other limit, if its carbon can also become graphite with no barrier, which may be too easy, the precursor alone first goes on depositing at 225 °C in rev-vdW-DF2. Only bare C atoms and chains become graphite, so any other fragments can jam the face, and delay that by over 100 K. CoO leaves as fast as its vapour pressure in the model allows at 650 °C in RPBE. That rate is an upper bound, and the pressure can be several powers of ten off, so any etching, onset or end of growth there is unsure. ", "rev-vdW-DF2": 225.0, "r²SCAN+rVV10": 100.0, "optB88-vdW": 75.0, "RPBE": 75.0}, {"member": "O2 and then CH3OH", "note": "With shared crowding, 0 K. The precursor's own deposition leaves 25 K of rev-vdW-DF2's window if its carbon can also become graphite with no barrier. At 300 °C rev-vdW-DF2 favours solid C after CoCp(CO)2, by 1.14 eV an atom; and Co3O4 after O2, by 0.73 eV an atom; and C after CH3OH, by 0.45 eV an atom. The model keeps such atoms on top, for another dose to remove, so a real film may be less pure, or that solid. With no Hubbard U, rev-vdW-DF2 forms CoO from its elements with a static energy of -1.58 eV, 32% less in size than r²SCAN+rVV10's -2.33, so it may miss an oxide. The precursor's carbon has no sink in the model's main runs, so any that stays shuts the face, and limits the growth by assumption. A lack of deposition by the precursor alone, or a window's upper end, is therefore no sign that it's stable. In the other limit, if its carbon can also become graphite with no barrier, which may be too easy, the precursor alone first goes on depositing at 225 °C in rev-vdW-DF2. Only bare C atoms and chains become graphite, so any other fragments can jam the face, and delay that by over 100 K. CoO leaves as fast as its vapour pressure in the model allows at 650 °C in RPBE. That rate is an upper bound, and the pressure can be several powers of ten off, so any etching, onset or end of growth there is unsure. At 175 °C in rev-vdW-DF2; 200 °C in r²SCAN+rVV10 the cycles don't settle, but swing, and their mean is given. Such swings need the model's uniform layer, and may not be real. Near or below the simulated amounts of C*, DFT's layers rebuild the face or react, so their saturation is unsure, and a real face may go on reacting.", "rev-vdW-DF2": 225.0, "r²SCAN+rVV10": 175.0, "optB88-vdW": 200.0, "RPBE": 75.0}, {"member": "O2 and then H2", "note": "With shared crowding, 125 K. The precursor's own deposition leaves 25 K of rev-vdW-DF2's window if its carbon can also become graphite with no barrier. At 300 °C rev-vdW-DF2 favours solid C after CoCp(CO)2, by 1.13 eV an atom; and Co3O4 after O2, by 0.73 eV an atom. The model keeps such atoms on top, for another dose to remove, so a real film may be less pure, or that solid. With no Hubbard U, rev-vdW-DF2 forms CoO from its elements with a static energy of -1.58 eV, 32% less in size than r²SCAN+rVV10's -2.33, so it may miss an oxide. The precursor's carbon has no sink in the model's main runs, so any that stays shuts the face, and limits the growth by assumption. A lack of deposition by the precursor alone, or a window's upper end, is therefore no sign that it's stable. In the other limit, if its carbon can also become graphite with no barrier, which may be too easy, the precursor alone first goes on depositing at 225 °C in rev-vdW-DF2. Only bare C atoms and chains become graphite, so any other fragments can jam the face, and delay that by over 100 K. CoO leaves as fast as its vapour pressure in the model allows at 650 °C in RPBE. That rate is an upper bound, and the pressure can be several powers of ten off, so any etching, onset or end of growth there is unsure. At 175 °C in rev-vdW-DF2; 200 °C in r²SCAN+rVV10 the cycles don't settle, but swing, and their mean is given. Such swings need the model's uniform layer, and may not be real.", "rev-vdW-DF2": 225.0, "r²SCAN+rVV10": 225.0, "optB88-vdW": 200.0, "RPBE": 150.0}, {"member": "O2 and then NH3", "note": "With shared crowding, 25 K. The precursor's own deposition leaves 25 K of rev-vdW-DF2's window if its carbon can also become graphite with no barrier. At 300 °C rev-vdW-DF2 favours solid C after CoCp(CO)2, by 0.99 eV an atom; and Co3O4 after O2, by 0.73 eV an atom; and Co3O4 after NH3, by 0.50 eV an atom. The model keeps such atoms on top, for another dose to remove, so a real film may be less pure, or that solid. With no Hubbard U, rev-vdW-DF2 forms CoO from its elements with a static energy of -1.58 eV, 32% less in size than r²SCAN+rVV10's -2.33, so it may miss an oxide. The precursor's carbon has no sink in the model's main runs, so any that stays shuts the face, and limits the growth by assumption. A lack of deposition by the precursor alone, or a window's upper end, is therefore no sign that it's stable. In the other limit, if its carbon can also become graphite with no barrier, which may be too easy, the precursor alone first goes on depositing at 225 °C in rev-vdW-DF2. Only bare C atoms and chains become graphite, so any other fragments can jam the face, and delay that by over 100 K. CoO leaves as fast as its vapour pressure in the model allows at 650 °C in RPBE. That rate is an upper bound, and the pressure can be several powers of ten off, so any etching, onset or end of growth there is unsure. At 175 °C in rev-vdW-DF2; 200 °C in r²SCAN+rVV10 the cycles don't settle, but swing, and their mean is given. Such swings need the model's uniform layer, and may not be real.", "rev-vdW-DF2": 225.0, "r²SCAN+rVV10": 125.0, "optB88-vdW": 75.0, "RPBE": 75.0}, {"member": "O3", "note": "With shared crowding, 0 K. The precursor's own deposition leaves 25 K of rev-vdW-DF2's window if its carbon can also become graphite with no barrier. At 300 °C rev-vdW-DF2 favours solid C after CoCp(CO)2, by 0.99 eV an atom; and Co3O4 after O3, by 0.84 eV an atom. The model keeps such atoms on top, for another dose to remove, so a real film may be less pure, or that solid. With O2 or O3 alone, all 12 checked published processes of Co, Cu, Ni and W gave oxides, which can't grow in these cycles, so the growth of metallic Co is probably false. With no Hubbard U, rev-vdW-DF2 forms CoO from its elements with a static energy of -1.58 eV, 32% less in size than r²SCAN+rVV10's -2.33, so it may miss an oxide. The precursor's carbon has no sink in the model's main runs, so any that stays shuts the face, and limits the growth by assumption. A lack of deposition by the precursor alone, or a window's upper end, is therefore no sign that it's stable. In the other limit, if its carbon can also become graphite with no barrier, which may be too easy, the precursor alone first goes on depositing at 225 °C in rev-vdW-DF2. Only bare C atoms and chains become graphite, so any other fragments can jam the face, and delay that by over 100 K. CoO leaves as fast as its vapour pressure in the model allows at 650 °C in RPBE. That rate is an upper bound, and the pressure can be several powers of ten off, so any etching, onset or end of growth there is unsure. ", "rev-vdW-DF2": 225.0, "r²SCAN+rVV10": 100.0, "optB88-vdW": 75.0, "RPBE": 75.0}, {"member": "O3 and then H2", "note": "With shared crowding, 125 K. The precursor's own deposition leaves 25 K of rev-vdW-DF2's window if its carbon can also become graphite with no barrier. At 300 °C rev-vdW-DF2 favours solid C after CoCp(CO)2, by 1.13 eV an atom; and Co3O4 after O3, by 0.84 eV an atom. The model keeps such atoms on top, for another dose to remove, so a real film may be less pure, or that solid. With no Hubbard U, rev-vdW-DF2 forms CoO from its elements with a static energy of -1.58 eV, 32% less in size than r²SCAN+rVV10's -2.33, so it may miss an oxide. The precursor's carbon has no sink in the model's main runs, so any that stays shuts the face, and limits the growth by assumption. A lack of deposition by the precursor alone, or a window's upper end, is therefore no sign that it's stable. In the other limit, if its carbon can also become graphite with no barrier, which may be too easy, the precursor alone first goes on depositing at 225 °C in rev-vdW-DF2. Only bare C atoms and chains become graphite, so any other fragments can jam the face, and delay that by over 100 K. CoO leaves as fast as its vapour pressure in the model allows at 650 °C in RPBE. That rate is an upper bound, and the pressure can be several powers of ten off, so any etching, onset or end of growth there is unsure. At 175 °C in rev-vdW-DF2; 200 °C in r²SCAN+rVV10 the cycles don't settle, but swing, and their mean is given. Such swings need the model's uniform layer, and may not be real.", "rev-vdW-DF2": 225.0, "r²SCAN+rVV10": 275.0, "optB88-vdW": 200.0, "RPBE": 150.0}, {"member": "chd", "note": "With no Hubbard U, rev-vdW-DF2 forms CoO from its elements with a static energy of -1.58 eV, 32% less in size than r²SCAN+rVV10's -2.33, so it may miss an oxide. The precursor's carbon has no sink in the model's main runs, so any that stays shuts the face, and limits the growth by assumption. A lack of deposition by the precursor alone, or a window's upper end, is therefore no sign that it's stable. In the other limit, if its carbon can also become graphite with no barrier, which may be too easy, the precursor alone first goes on depositing at 225 °C in rev-vdW-DF2. Only bare C atoms and chains become graphite, so any other fragments can jam the face, and delay that by over 100 K. At 250 to 275 °C in rev-vdW-DF2; 275 °C in r²SCAN+rVV10 the cycles don't settle, but swing, and their mean is given. Such swings need the model's uniform layer, and may not be real. Near or below the simulated amounts of C*, DFT's layers rebuild the face or react, so their saturation is unsure, and a real face may go on reacting.", "rev-vdW-DF2": 0.0, "r²SCAN+rVV10": 0.0, "optB88-vdW": 0.0, "RPBE": 0.0}], "agreement": {"margin": 25.0, "all methods but RPBE": {"on_each_member's_sign": {"agree": 13, "disagree": 0, "too_close_to_tell": 9}, "on_each_pair's_order": {"agree": 122, "disagree": 21, "too_close_to_tell": 88}}, "all methods": {"on_each_member's_sign": {"agree": 7, "disagree": 0, "too_close_to_tell": 15}, "on_each_pair's_order": {"agree": 73, "disagree": 21, "too_close_to_tell": 137}}, "r²SCAN+rVV10 against rev-vdW-DF2": {"on_each_member's_sign": {"agree": 13, "disagree": 0, "too_close_to_tell": 9}, "on_each_pair's_order": {"agree": 130, "disagree": 18, "too_close_to_tell": 83}, "mean_difference": -13.6, "mean_absolute_difference_as_percent_of_the_mean_size": 41.3, "mean_absolute_difference_in_changes_between_members_as_percent_of_their_mean_size": 65.6}, "optB88-vdW against rev-vdW-DF2": {"on_each_member's_sign": {"agree": 14, "disagree": 0, "too_close_to_tell": 8}, "on_each_pair's_order": {"agree": 135, "disagree": 3, "too_close_to_tell": 93}, "mean_difference": -31.8, "mean_absolute_difference_as_percent_of_the_mean_size": 34.8, "mean_absolute_difference_in_changes_between_members_as_percent_of_their_mean_size": 50.1}, "RPBE against rev-vdW-DF2": {"on_each_member's_sign": {"agree": 7, "disagree": 0, "too_close_to_tell": 15}, "on_each_pair's_order": {"agree": 105, "disagree": 0, "too_close_to_tell": 126}, "mean_difference": -71.6, "mean_absolute_difference_as_percent_of_the_mean_size": 68.5, "mean_absolute_difference_in_changes_between_members_as_percent_of_their_mean_size": 66.5}}}]}